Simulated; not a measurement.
{"property": "nucleation of a metal on a surface: a small cluster, flat against heaped", "metal": "Cu", "atoms": 4, "substrate": "α-cristobalite SiO₂(101) with 2.4 OSiMe₃ and 2.4 OH per nm²", "series": ["Cu clusters on α-cristobalite SiO₂(101) with 2.4 OSiMe₃ and 2.4 OH per nm², by the number of atoms", "Clusters of 4 atoms on α-cristobalite SiO₂(101) with 2.4 OSiMe₃ and 2.4 OH per nm², by the metal", "Clusters of 4 Cu atoms, by the substrate"], "slab": "The slab was cut from the bulk crystal, with two sheets of tetrahedra. Its lowest layers are held at the bulk's places, and their cut bonds are capped with H. Its top was annealed with the learned potential PET-MAD-S 1.6, and r²SCAN+rVV10 then chose among several forms. SiMe₃ took the place of H in half of the silanols. Its cell has 160 atoms. The groups are crowded, and this is one of several ways to place them.", "method": "Plane-wave PAW DFT, with a dipole correction, a 2×2 k-mesh and 0.03 eV of Gaussian smearing, from which the energies are extrapolated to none. r²SCAN+rVV10 (cutoff 570 eV) chose the structures. PBEsol (510 eV) and rev-vdW-DF2 (510 eV) relaxed those again wherever they give a value, with no wider search. All are on r²SCAN+rVV10's lattice. HSE06+D3(BJ) (510 eV) gives single points on r²SCAN+rVV10's structures. In the DFT code each final energy had a search for lower electronic states with collinear spins, which doesn't try every magnetic order. There is no spin–orbit, zero-point or thermal term, and no vibrations were calculated. The free atom is in each method's lowest state, which needn't be the real atom's.", "search": "The learned potentials PET-MAD-S v1.6.0 and PET-OMat-S v1.0.0 (with D3) and a third one relaxed 598 random, grown and altered starts, some of them as deep as the lone adatom, and any that split or came within 4.3 Å of its periodic image was dropped. r²SCAN+rVV10 at 450 eV on a 1×1 k-mesh shifted off Γ began to relax 26 of their low structures, and went on with 9, of which 4 had the full settings. A potential also chose some of the relaxations' steps, but every structure here ends on DFT's own forces (at most 0.06 eV/Å, or 0.08 in the other relaxed methods).", "definitions": "A cluster is heaped if an atom sits on top of others, or stands over 1.2 Å above one and clearly further from the slab, so an upright one counts. Any other is called flat, and can be tilted, puckered or even three-dimensional. Either may be a saddle. One under which a bond of the slab has parted counts apart, as reacted. Reactions, alloying and defects weren't searched for. But for their difference, the energies are of the lower of flat and heaped, and a positive binding is a gain.", "known_errors": "This method missed our own marks against measurements. In r²SCAN+rVV10, dimers' binding on metals had a median error of 47% (0.09 eV; always guessing the measured median gives 34%), too strong in 6 of 14, with the right sign in 10 of 11 changes over 0.1 eV. Lone atoms' binding, nearly all on metals, had a median error of 26% (0.53 eV; always guessing the measured median gives 15%), too strong in 21 of 26, with the right sign in 48 of 62 changes over 0.1 eV. Whether the flat cluster of six is the lower gave the observed wetting in 50 of 59 pairs, and wrongly said 'wets' in 9 and 'does not wet' in 0, while guessing that metals alone are wetted gets 50. No nitride, silica or passivated face was among these. A search of twice the effort from another seed, on 25 random pairs of this sort, ended over 0.1 eV lower for 8 of 129 structures and as much higher for 1 (by at most 1.2 eV, or 11% of that one's binding against free atoms). It found 6 forms that the first hadn't, and missed 3. With a denser mesh (and a metal one layer thicker) or a wider sheet, the binding per atom of 12 clusters of four against free atoms moved by at most 0.09 eV (2%). Heaped less flat moved by at most 0.11 eV (10% of its mean size), but for one case whose new search missed the lowest heap, by 2.0 eV.", "doubts": ["Some of these results are doubtful; see the notes after them."], "note": "Its flat form's atoms differ in height by 1.2 Å, so that form isn't a level layer.", "energies_eV": {"heaped less flat, for the whole cluster (positive if flat is lower)": {"r²SCAN+rVV10": -0.26, "PBEsol": -0.33, "rev-vdW-DF2": -0.33, "HSE06+D3(BJ)": -0.32}, "binding per atom, against lone adatoms": {"r²SCAN+rVV10": 1.48, "PBEsol": 1.63, "rev-vdW-DF2": 1.43, "HSE06+D3(BJ)": 1.32}, "binding of the last atom, against a lone adatom": {"r²SCAN+rVV10": 2.24, "PBEsol": 2.54, "rev-vdW-DF2": 2.22}, "energy per atom over the bulk metal": {"r²SCAN+rVV10": 1.94, "PBEsol": 1.88, "rev-vdW-DF2": 1.71}, "binding per atom, against free atoms": {"r²SCAN+rVV10": 2.2, "PBEsol": 2.19, "rev-vdW-DF2": 1.89, "HSE06+D3(BJ)": 1.79}, "binding against two clusters, of 2 and 2 atoms": {"r²SCAN+rVV10": 0.87, "PBEsol": 0.86, "rev-vdW-DF2": 0.87, "HSE06+D3(BJ)": 0.81}}, "agreement_on_the_sign": {"heaped less flat, for the whole cluster (positive if flat is lower)": "all 4 methods agree", "binding per atom, against lone adatoms": "all 4 methods agree"}, "reacted_over_the_lowest_intact_in_r²SCAN+rVV10_eV": -1.21, "structures_in_r²SCAN+rVV10": {"surface_cell_ang": [[12.86, 0.0], [-2.05, 12.69]], "flat": {"shape": "planar", "raised_atoms": 0, "distances_between_neighbours_ang": [2.24, 2.33, 2.34, 2.35, 2.37], "each_atom's_nearest_in_the_slab_ang": ["H 1.91, H 1.97, C 2.29", "H 2.19, H 2.44", "O 2.04", "H 1.91, H 2.03, C 2.35"], "heights_over_the_clean_slab's_highest_atom_but_H_ang": [-0.83, -0.94, -2.01, -1.34], "largest_move_of_a_slab_atom_but_H_ang": 1.14, "bader_charge_e": 0.15, "atoms'_Hirshfeld_moments_muB": [0.0, 0.0, 0.0, 0.0], "moment_of_the_cell_muB": 0.0, "highest_filled_and_lowest_empty_level_on_the_mesh_from_the_vacuum_eV": [-3.51, -1.44], "binding_within_the_cluster_lifted_off_and_frozen_eV": 6.74, "binding_of_that_frozen_cluster_to_the_slab_eV": 1.8, "distance_to_its_periodic_image_ang": 8.8, "atoms_from_its_middle_ang": ["Cu -0.16 -1.02 0.45", "Cu 2.02 -0.14 0.34", "Cu 0.15 0.85 -0.73", "Cu -2.01 0.31 -0.06"], "nearest_slab_atoms_ang": ["H -1.28 -2.03 1.62", "H -3.40 1.51 0.48", "H 0.04 -2.97 0.74", "H -3.57 -0.18 1.15", "O 0.19 2.35 -2.11", "H 3.13 -0.61 -1.48", "C -0.96 -3.02 1.23", "C -4.08 0.77 0.95", "H 3.55 1.52 1.26", "H 1.19 2.91 0.33", "H -0.33 3.13 -1.88", "H 2.06 -2.87 -0.05", "H -3.96 -1.88 -0.35", "O 0.90 0.35 -3.54", "H 4.97 -0.32 0.28", "Si 0.10 1.73 -3.64", "O 3.91 -0.76 -2.07", "H -0.80 -3.65 2.11", "H -4.31 1.20 1.93", "H 0.92 -3.53 -1.23"]}, "heaped": {"shape": "planar", "raised_atoms": 2, "distances_between_neighbours_ang": [2.24, 2.34, 2.35, 2.36, 2.36], "each_atom's_nearest_in_the_slab_ang": ["H 1.87, H 1.94, C 2.28", "H 1.93, H 1.94, H 2.21, C 2.32", "O 2.09", "H 2.80"], "heights_over_the_clean_slab's_highest_atom_but_H_ang": [-0.54, -0.15, -2.0, 1.41], "largest_move_of_a_slab_atom_but_H_ang": 0.55, "bader_charge_e": 0.08, "atoms'_Hirshfeld_moments_muB": [0.0, 0.0, 0.0, 0.0], "moment_of_the_cell_muB": 0.0, "highest_filled_and_lowest_empty_level_on_the_mesh_from_the_vacuum_eV": [-3.84, -1.79], "binding_within_the_cluster_lifted_off_and_frozen_eV": 6.77, "binding_of_that_frozen_cluster_to_the_slab_eV": 2.02, "distance_to_its_periodic_image_ang": 11.1, "atoms_from_its_middle_ang": ["Cu -0.55 -0.95 -0.22", "Cu 0.62 0.92 0.17", "Cu -0.84 0.86 -1.68", "Cu 0.77 -0.82 1.73"], "nearest_slab_atoms_ang": ["H -1.33 -2.37 -1.15", "H 2.02 2.14 0.70", "H -2.02 -1.98 0.52", "H 0.41 2.85 0.16", "O -1.88 2.08 -3.02", "H 2.66 0.11 -0.11", "C -1.99 -2.71 -0.32", "C 1.47 3.06 0.40", "H 0.97 -0.64 -2.49", "H -2.14 2.99 -2.81", "H -1.60 -3.64 0.08", "O -1.15 0.13 -4.53", "H -3.39 -0.62 -2.12", "H 2.89 0.74 -1.76", "C 3.41 0.48 -0.83", "H 1.47 3.69 1.29", "Si -1.99 1.51 -4.56", "H 3.87 1.38 -0.42", "O 1.78 2.90 -2.39"]}, "reacted": {"shape": "planar", "distances_between_neighbours_ang": [2.25, 2.29, 2.35, 2.39, 2.47], "each_atom's_nearest_in_the_slab_ang": ["H 1.77, H 1.95, C 2.42", "H 1.54, O 1.92", "O 1.95", "H 1.88, H 1.96, C 2.29"], "heights_over_the_clean_slab's_highest_atom_but_H_ang": [-0.85, -2.06, -2.24, -0.9], "slab_bonds_parted": {"H–O": 1}, "largest_move_of_a_slab_atom_but_H_ang": 2.46, "bader_charge_e": 1.04, "atoms'_Hirshfeld_moments_muB": [0.0, 0.0, 0.0, 0.0], "moment_of_the_cell_muB": 0.0, "highest_filled_and_lowest_empty_level_on_the_mesh_from_the_vacuum_eV": [-4.19, -1.81], "distance_to_its_periodic_image_ang": 9.0, "atoms_from_its_middle_ang": ["Cu 0.24 -0.93 0.66", "Cu 1.98 -0.05 -0.55", "Cu -0.30 0.89 -0.73", "Cu -1.92 0.09 0.61"], "nearest_slab_atoms_ang": ["H 2.01 -1.07 0.60", "H -2.72 -1.33 1.56", "O 1.23 1.03 -1.94", "H -0.87 -2.48 0.25", "H -3.82 0.07 1.09", "H 0.36 -2.82 1.55", "C -3.77 -0.98 1.44", "C -0.55 -3.19 1.04", "H 1.60 2.07 0.66", "H 4.01 -1.61 -1.58", "H 2.96 2.59 -0.34", "Si 1.07 0.30 -3.37", "H -1.35 -3.24 1.77", "O 1.93 -1.08 -3.39", "H -4.18 -0.97 2.45", "C 2.34 2.87 0.51", "H 4.33 0.70 1.41", "O -0.45 -0.12 -3.76", "O -1.79 2.07 -3.35", "H -4.65 1.98 0.53", "O 4.87 1.48 -1.26", "H -0.66 3.68 1.17"]}}, "states_in_HSE06+D3(BJ)": {"flat": {"moment_of_the_cell_muB": 0.0, "highest_filled_and_lowest_empty_level_on_the_mesh_from_the_vacuum_eV": [-3.6, -1.07]}, "heaped": {"moment_of_the_cell_muB": 0.0, "highest_filled_and_lowest_empty_level_on_the_mesh_from_the_vacuum_eV": [-3.96, -1.46]}, "clean slab": {"band_edges_from_the_vacuum_on_a_2x2_mesh_through_Gamma_eV": [-7.51, -0.78]}, "D3's_part_of_heaped_less_flat_which_can_jump_with_coordination_eV": 0.19}, "lone_adatom": {"binding_against_the_free_atom_eV": {"r²SCAN+rVV10": 0.72, "PBEsol": 0.57, "rev-vdW-DF2": 0.46, "HSE06+D3(BJ)": 0.47}, "in_r²SCAN+rVV10": {"each_atom's_nearest_in_the_slab_ang": ["O 2.06, H 2.36"], "heights_over_the_clean_slab's_highest_atom_but_H_ang": [-2.12], "largest_move_of_a_slab_atom_but_H_ang": 0.41, "bader_charge_e": 0.11, "atoms'_Hirshfeld_moments_muB": [0.6], "moment_of_the_cell_muB": 1.0, "highest_filled_and_lowest_empty_level_on_the_mesh_from_the_vacuum_eV": [-3.82, -2.35]}}, "free_atom's_unpaired_electrons": {"r²SCAN+rVV10": 1.0, "PBEsol": 1.0, "rev-vdW-DF2": 1.0, "HSE06+D3(BJ)": 1.0}, "bulk_metal_cohesive_energy_eV": {"r²SCAN+rVV10": 4.14, "PBEsol": 4.08, "rev-vdW-DF2": 3.6}, "clean_slab_in_r²SCAN+rVV10": {"band_edges_from_the_vacuum_on_a_2x2_mesh_through_Gamma_eV": [-6.86, -0.93]}, "other_runs": "Those of the lone adatom, the clean slab and the other references are in this pair's record of two atoms, and each smaller cluster's in its own.", "notes_on_the_results": {"doubts": ["The lone adatom lies 2.1 Å below the slab's highest atom but H, and so in the surface or a hollow of it.", "Under the flat cluster of 3, a slab atom over 4.5 Å away moved by 0.7 Å, so its energy may include a change of the surface itself.", "An atom of the flat cluster of 3 lies 1.6 Å below the slab's highest atom but H, and so in the surface or a hollow of it.", "Under the heaped cluster of 3, a slab atom over 4.5 Å away moved by 0.5 Å, so its energy may include a change of the surface itself.", "An atom of the heaped cluster of 3 lies 2.1 Å below the slab's highest atom but H, and so in the surface or a hollow of it.", "Under the flat cluster, a slab atom over 4.5 Å away moved by 0.5 Å, so its energy may include a change of the surface itself.", "An atom of the flat cluster lies 2.0 Å below the slab's highest atom but H, and so in the surface or a hollow of it.", "Under the heaped cluster, a slab atom over 4.5 Å away moved by 0.5 Å, so its energy may include a change of the surface itself.", "An atom of the heaped cluster lies 2.0 Å below the slab's highest atom but H, and so in the surface or a hollow of it.", "In r²SCAN+rVV10 the lone adatom has sunk into the surface, while 3 of the 4 atoms of the cluster that the energies use lie over 1.5 Å higher. So its bindings against lone adatoms include the cost of bringing those up, and don't say how atoms bind when they meet on top of the surface.", "With 3 and 4 Cu a reacted structure lies lower in r²SCAN+rVV10, so the intact ones that the energies use are only metastable."]}, "run_times": ["relaxations with a learned potential, and not DFT, 5 runs (164 atoms): 1 to 16 s each on one shared H100.", "search for a cluster's structures on the learned potential PET-MAD-S v1.6.0 (164 atoms): 2,497 s on 8 vCPUs (AMD EPYC).", "search for a cluster's structures on the learned potential PET-OMat-S v1.0.0 (164 atoms): 2,329 s on 8 vCPUs (AMD EPYC).", "r²SCAN+rVV10 points of a first look at a cluster, in the DFT code, 6 runs (164 atoms): 125 to 310 s each on 8 vCPUs (AMD EPYC, Intel Xeon).", "r²SCAN+rVV10 points of a first look at a cluster (first steps chosen on PET-MAD-S v1.6.0, corrected to them), in the DFT code, 11 runs (164 atoms): 163 to 715 s each on 8 vCPUs (AMD EPYC, Intel Xeon).", "r²SCAN+rVV10 points of a first look at a cluster (first steps chosen on PET-OMat-S v1.0.0, corrected to them), in the DFT code, 9 runs (164 atoms): 151 to 580 s each on 8 vCPUs (AMD EPYC, Intel Xeon).", "r²SCAN+rVV10 points that relax a cluster, in the DFT code, 2 runs (164 atoms): 76 to 214 s each on 8 vCPUs (AMD EPYC, Intel Xeon).", "r²SCAN+rVV10 points that relax a cluster (first steps chosen on PET-MAD-S v1.6.0, corrected to them), in the DFT code, 3 runs (164 atoms): 162 to 382 s each on 8 vCPUs (AMD EPYC).", "r²SCAN+rVV10 points that relax a cluster (first steps chosen on PET-OMat-S v1.0.0, corrected to them), in the DFT code, 4 runs (164 atoms): 209 to 435 s each on 8 vCPUs (AMD EPYC, Intel Xeon).", "r²SCAN+rVV10 points that relax a cluster, with the search for lower states (first steps chosen on PET-MAD-S v1.6.0, corrected to them), in the DFT code, 2 runs (164 atoms): 436 to 470 s each on 16 vCPUs (AMD EPYC, Intel Xeon).", "r²SCAN+rVV10 points that relax a cluster, with the search for lower states, in the DFT code, 2 runs (164 atoms): 543 to 3,109 s each on 16 vCPUs (AMD EPYC, Intel Xeon).", "search for a cluster's structures at the lone adatom's depth, on the learned potential PET-MAD-S v1.6.0 (164 atoms): 894 s on 16 vCPUs (AMD EPYC).", "search for a cluster's structures at the lone adatom's depth, on the learned potential PET-OMat-S v1.0.0 (164 atoms): 715 s on 16 vCPUs (Intel Xeon).", "PBEsol points that relax a cluster, with the search for lower states (first steps chosen on PET-MAD-S v1.6.0, corrected to them), in the DFT code (164 atoms): 755 s on 16 vCPUs (Intel Xeon).", "rev-vdW-DF2 points that relax a cluster, with the search for lower states (first steps chosen on PET-MAD-S v1.6.0, corrected to them), in the DFT code (164 atoms): 581 s on 16 vCPUs (Intel Xeon).", "HSE06+D3(BJ) single point of a cluster on its slab, with the search for lower states, in the DFT code, 2 runs (164 atoms): 1,917 to 2,560 s each on 32 vCPUs (Intel Xeon).", "r²SCAN+rVV10 single points of a cluster lifted off its slab, with the search for lower states, in the DFT code, 2 runs (4 atoms): 79 to 112 s each on 8 vCPUs (AMD EPYC).", "PBEsol points that relax a cluster, with the search for lower states, in the DFT code (164 atoms): 464 s on 16 vCPUs (AMD EPYC).", "rev-vdW-DF2 points that relax a cluster, with the search for lower states, in the DFT code (164 atoms): 1,114 s on 16 vCPUs (Intel Xeon)."]}